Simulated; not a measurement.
{"series": "Thermal ALD on Mo₃Si(110) from MoI4", "what_changes": "the co-reactant", "about": "These values are gathered from the members' own records, and the series may have further members that aren't given here. A pair of members is compared in the methods that have both. The methods disagree on it if two put it in opposite orders, each by more than any stated margin, and it's otherwise too close to tell if one is within that margin. Signs are counted likewise. A percentage is null where the mean size is within the margin. Agreement between methods doesn't show that they're right.", "quantities": [{"quantity": "the lowest temperature at which the film grows, limited or not, in K", "methods_and_checks": ["Our own mean-field simulations of thermal ALD on one face of the film, every 25 °C from 50 to 650 °C, with rate constants from plane-wave DFT: rev-vdW-DF2's structures and vibrations, and each functional's single points. Doses are 10 Pa of the precursor for 2 s and 100 Pa of each co-reactant for 10 s. optB88-vdW is close kin to rev-vdW-DF2, and RPBE has no dispersion, which can give a molecule a false barrier to landing. The model has only the film's own surface and buries free carbon only where a quantity says so, so it can miss the decomposition that ends a real window. It assumes that by-products never return, so that an uphill cycle can run, that a dose of Si or B limits itself, and that just one layer of a compound film can react in a cycle, and mixes freely. It also assumes that H and a co-reactant's own species don't crowd the precursor's, though in DFT's layers they do. Many windows rest on that, so a note gives rev-vdW-DF2's value with shared crowding where it differs. Each cycle has its own list of steps, whose choice can change a carbon-bearing precursor's growth hundreds of times, and decide whether there is any. A full layer can jam, since a step's products need their whole size in it, which can give a false lack of growth. Growth can be very sensitive to those sizes: making one residue 7% smaller cut one cycle's a hundredfold, and giving fragments that differ only in H their own sizes, in place of one, moved some onsets by over 200 K, in several functionals alike. Growth counts as the film's where it's near its composition, the precursor doesn't go on depositing with its residues, and no one foreign solid stays favoured, with over one atom a nm² of its foreign elements on the face, through all the doses (in unlimited growth, the precursor's) of the last cycle, or of most of the last ones where they swing. One usually is after some dose, so a real film may be impure. Growth doesn't count as self-limited where a longer dose of the precursor, or of a co-reactant with Al or Zn, was found to raise the deposit steeply, to several layers. All four functionals put every checked deposition from a halide, a carbonyl or RuO4 too far uphill, by about half of its enthalpy's mean size, so a lack of growth, or etching, may be false even where they agree. This model missed our pass mark against published processes (70% of each outcome right, and temperatures within 50 K, better than guessing their median and 75% in order). So did an earlier version, whose cases guided its changes. It ran at its own doses, on flat faces, and is fitted to no case, but wasn't built blind to any. Growth counted, self-limited or not, at any temperature that the paper tried, unless one foreign solid stayed favoured. The figures are rev-vdW-DF2's. Its new cases are too few for a pass. Of 6 processes that grew the metal, it grew it in 3, but all of those are just old cases with one more dose. In 6 that grew an oxide or a nitride, it grew no metal, but nothing else either. For 7 precursors, its temperatures of decomposition were a mean 219 K from the published ones (42% of the absolute temperature; +162 K with its sign), or 120 K (23%; +40 K) if their carbon can become graphite, against 85 K for guessing their median. Many of the published ones are only upper bounds, and one is disputed. On the old cases, which are no test of the changes, it grew the metal in 19 of the 24 that did (RPBE in 4, and rev-vdW-DF2 in 2 if every adsorbate crowds every other), and wrongly in 3 of the 11 that didn't. It was off by 78 K (16%; +58 K) in 18 lowest reported temperatures of growth, against 47 K for guessing, and by 267 K (50%; +255 K) in 8 of decomposition, or 126 K (24%; +37 K) with graphite, against 86 K. Temperatures outside 50 to 650 °C count as those ends, and without graphite 9 of the 15 precursors didn't decompose below 650 °C. Most of the processes that grew the metal burn the ligands of Ru, Rh or Ir, and none confirms the model's growth from a chloride, or of a silicide or an aluminide. The model also missed our pass mark on published processes for Co, Cu, Ni, Pt, W and four nitrides, with no silicide or aluminide among them. They were listed beforehand, but the model was then changed after runs on closely related cycles, and a few weren't calculated. In rev-vdW-DF2 it grew the metal in 13 of 15 that did (7 if every adsorbate crowds every other, and 4 in RPBE), though two of those were only a Cu precursor's own decomposition. The count stayed at 13 until more of nitrogen's steps were added, which made it 14, but that came after these results had been seen, so the gain is no test. It grew the metal in just 2 of 12 more that had been set aside as poorer tests. It grew a conducting nitride in 2 of 10 that did, and only from 450 °C. Of 28 that gave an oxide, another nitride or nothing, it wrongly grew the conductor in 11 (4 with that crowding), and nothing in 14. With O₂ or O₃ as the only co-reactant, all 12 processes of Co, Cu, Ni and W really gave oxides, but it gave the metal in 7. It was off by a mean 122 K (23% of the absolute temperature; +89 K with its sign) in 11 lowest reported temperatures of growth, most of all on the nitrides, against 79 K for guessing their median. In 11 temperatures of decomposition, many only bounds and none on Cu or Ni, it was off by 264 K (51%; +264 K), or 135 K (26%; +84 K) with graphite, against 66 K. Those figures count as 650 °C the 2 that didn't grow below that, and the 7 that didn't decompose (1 with graphite)."], "members": [{"member": "Si2Cl6 and then H2", "note": "None up to 923 K in rev-vdW-DF2, optB88-vdW and RPBE. The cycles already deposit from 423 K in rev-vdW-DF2 (solid MoI2) and 448 K in optB88-vdW (solid MoI2), and only the favouring of that solid keeps this from counting. How much of it would form wasn't calculated. Any metal from the precursor by itself grows at this compound face's rates, though it would soon cover the face, so such growth may be false. MoI3 leaves as fast as its vapour pressure in the model allows at 425 to 450 °C in r²SCAN+rVV10. That rate is an upper bound, and the pressure can be several powers of ten off, so any etching, onset or end of growth there is unsure. In rev-vdW-DF2 MoI4's dose is over 10,000 times its vapour pressure at 50 to 75 °C, so it would probably just condense there. The model doesn't let it, so any growth there may be false. In rev-vdW-DF2 at 225 °C a dose converts or removes nearly all of the main solid in the one layer within reach, so with a deeper reach it might go on.", "r²SCAN+rVV10": 448.0}, {"member": "Si2H6", "note": "None up to 923 K in rev-vdW-DF2, r²SCAN+rVV10, optB88-vdW and RPBE. Any metal from the precursor by itself grows at this compound face's rates, though it would soon cover the face, so such growth may be false. MoI3 leaves as fast as its vapour pressure in the model allows at 425 to 450 °C in r²SCAN+rVV10. That rate is an upper bound, and the pressure can be several powers of ten off, so any etching, onset or end of growth there is unsure. In rev-vdW-DF2 MoI4's dose is over 10,000 times its vapour pressure at 50 to 75 °C, so it would probably just condense there. The model doesn't let it, so any growth there may be false. In rev-vdW-DF2 at 150 to 275 °C a dose converts or removes nearly all of the main solid in the one layer within reach, so with a deeper reach it might go on."}, {"member": "Si3H8", "note": "None up to 923 K in rev-vdW-DF2, r²SCAN+rVV10, optB88-vdW and RPBE. Any metal from the precursor by itself grows at this compound face's rates, though it would soon cover the face, so such growth may be false. MoI3 leaves as fast as its vapour pressure in the model allows at 425 to 450 °C in r²SCAN+rVV10. That rate is an upper bound, and the pressure can be several powers of ten off, so any etching, onset or end of growth there is unsure. In rev-vdW-DF2 MoI4's dose is over 10,000 times its vapour pressure at 50 to 75 °C, so it would probably just condense there. The model doesn't let it, so any growth there may be false. In rev-vdW-DF2 at 150 to 275 °C a dose converts or removes nearly all of the main solid in the one layer within reach, so with a deeper reach it might go on."}, {"member": "SiCl4 and then H2", "note": "None up to 923 K in rev-vdW-DF2, r²SCAN+rVV10, optB88-vdW and RPBE. The cycles already deposit from 473 K in rev-vdW-DF2 (solid MoI2) and 473 K in r²SCAN+rVV10 (solid MoI2), and only the favouring of that solid keeps this from counting. How much of it would form wasn't calculated. Any metal from the precursor by itself grows at this compound face's rates, though it would soon cover the face, so such growth may be false. MoI3 leaves as fast as its vapour pressure in the model allows at 425 to 450 °C in r²SCAN+rVV10. That rate is an upper bound, and the pressure can be several powers of ten off, so any etching, onset or end of growth there is unsure. In rev-vdW-DF2 MoI4's dose is over 10,000 times its vapour pressure at 50 to 75 °C, so it would probably just condense there. The model doesn't let it, so any growth there may be false."}, {"member": "SiH2Cl2", "note": "None up to 923 K in rev-vdW-DF2, r²SCAN+rVV10, optB88-vdW and RPBE. Any metal from the precursor by itself grows at this compound face's rates, though it would soon cover the face, so such growth may be false. MoI3 leaves as fast as its vapour pressure in the model allows at 425 to 450 °C in r²SCAN+rVV10. That rate is an upper bound, and the pressure can be several powers of ten off, so any etching, onset or end of growth there is unsure. In rev-vdW-DF2 MoI4's dose is over 10,000 times its vapour pressure at 50 to 75 °C, so it would probably just condense there. The model doesn't let it, so any growth there may be false. In rev-vdW-DF2 at 150 to 275 °C a dose converts or removes nearly all of the main solid in the one layer within reach, so with a deeper reach it might go on."}, {"member": "SiH2I2", "note": "None up to 923 K in rev-vdW-DF2, r²SCAN+rVV10, optB88-vdW and RPBE. Any metal from the precursor by itself grows at this compound face's rates, though it would soon cover the face, so such growth may be false. MoI3 leaves as fast as its vapour pressure in the model allows at 425 to 450 °C in r²SCAN+rVV10. That rate is an upper bound, and the pressure can be several powers of ten off, so any etching, onset or end of growth there is unsure. In rev-vdW-DF2 MoI4's dose is over 10,000 times its vapour pressure at 50 to 75 °C, so it would probably just condense there. The model doesn't let it, so any growth there may be false. In rev-vdW-DF2 at 150 to 275 °C a dose converts or removes nearly all of the main solid in the one layer within reach, so with a deeper reach it might go on."}, {"member": "SiH3CH3", "note": "None up to 923 K in rev-vdW-DF2, r²SCAN+rVV10, optB88-vdW and RPBE. The cycles already deposit from 473 K in rev-vdW-DF2 (solid C), 473 K in optB88-vdW (solid C) and 448 K in RPBE (solid C), and only the favouring of that solid keeps this from counting. How much of it would form wasn't calculated. Any metal from the precursor by itself grows at this compound face's rates, though it would soon cover the face, so such growth may be false. MoI3 leaves as fast as its vapour pressure in the model allows at 425 to 475 °C in r²SCAN+rVV10; 425 °C in optB88-vdW. That rate is an upper bound, and the pressure can be several powers of ten off, so any etching, onset or end of growth there is unsure. In rev-vdW-DF2 MoI4's dose is over 10,000 times its vapour pressure at 50 to 75 °C, so it would probably just condense there. The model doesn't let it, so any growth there may be false. At 75 °C in RPBE the cycles don't settle, but swing, and their mean is given. Such swings need the model's uniform layer, and may not be real."}, {"member": "SiH3Cl", "note": "None up to 923 K in rev-vdW-DF2, r²SCAN+rVV10, optB88-vdW and RPBE. Any metal from the precursor by itself grows at this compound face's rates, though it would soon cover the face, so such growth may be false. MoI3 leaves as fast as its vapour pressure in the model allows at 425 to 450 °C in r²SCAN+rVV10. That rate is an upper bound, and the pressure can be several powers of ten off, so any etching, onset or end of growth there is unsure. In rev-vdW-DF2 MoI4's dose is over 10,000 times its vapour pressure at 50 to 75 °C, so it would probably just condense there. The model doesn't let it, so any growth there may be false. In rev-vdW-DF2 at 150 to 275 °C a dose converts or removes nearly all of the main solid in the one layer within reach, so with a deeper reach it might go on."}, {"member": "SiH3N(CH3)2", "note": "None up to 923 K in rev-vdW-DF2, r²SCAN+rVV10, optB88-vdW and RPBE. Any metal from the precursor by itself grows at this compound face's rates, though it would soon cover the face, so such growth may be false. MoI3 leaves as fast as its vapour pressure in the model allows at 425 to 475 °C in r²SCAN+rVV10. That rate is an upper bound, and the pressure can be several powers of ten off, so any etching, onset or end of growth there is unsure. In rev-vdW-DF2 MoI4's dose is over 10,000 times its vapour pressure at 50 to 75 °C, so it would probably just condense there. The model doesn't let it, so any growth there may be false. At 75 °C in optB88-vdW; 75 °C in RPBE the cycles don't settle, but swing, and their mean is given. Such swings need the model's uniform layer, and may not be real. In rev-vdW-DF2 at 150 to 250 °C a dose converts or removes nearly all of the main solid in the one layer within reach, so with a deeper reach it might go on."}, {"member": "SiH4", "note": "None up to 923 K in rev-vdW-DF2, r²SCAN+rVV10, optB88-vdW and RPBE. Any metal from the precursor by itself grows at this compound face's rates, though it would soon cover the face, so such growth may be false. MoI3 leaves as fast as its vapour pressure in the model allows at 425 to 450 °C in r²SCAN+rVV10. That rate is an upper bound, and the pressure can be several powers of ten off, so any etching, onset or end of growth there is unsure. In rev-vdW-DF2 MoI4's dose is over 10,000 times its vapour pressure at 50 to 75 °C, so it would probably just condense there. The model doesn't let it, so any growth there may be false. In rev-vdW-DF2 at 150 to 275 °C a dose converts or removes nearly all of the main solid in the one layer within reach, so with a deeper reach it might go on."}, {"member": "SiH4 and then H2", "note": "None up to 923 K in rev-vdW-DF2, r²SCAN+rVV10, optB88-vdW and RPBE. Any metal from the precursor by itself grows at this compound face's rates, though it would soon cover the face, so such growth may be false. MoI3 leaves as fast as its vapour pressure in the model allows at 425 to 450 °C in r²SCAN+rVV10. That rate is an upper bound, and the pressure can be several powers of ten off, so any etching, onset or end of growth there is unsure. In rev-vdW-DF2 MoI4's dose is over 10,000 times its vapour pressure at 50 to 75 °C, so it would probably just condense there. The model doesn't let it, so any growth there may be false. In rev-vdW-DF2 at 150 to 275 °C a dose converts or removes nearly all of the main solid in the one layer within reach, so with a deeper reach it might go on."}, {"member": "SiHCl3 and then H2", "note": "None up to 923 K in RPBE. With shared crowding, none. The cycles already deposit from 698 K in r²SCAN+rVV10 (solid MoI2), and only the favouring of that solid keeps this from counting. How much of it would form wasn't calculated. At 125 °C rev-vdW-DF2 favours solid MoI2 after MoI4, by 0.08 eV an atom. The model keeps such atoms on top, for another dose to remove, so a real film may be less pure, or that solid. Any metal from the precursor by itself grows at this compound face's rates, though it would soon cover the face, so such growth may be false. MoI3 leaves as fast as its vapour pressure in the model allows at 425 to 450 °C in r²SCAN+rVV10. That rate is an upper bound, and the pressure can be several powers of ten off, so any etching, onset or end of growth there is unsure. In rev-vdW-DF2 MoI4's dose is over 10,000 times its vapour pressure at 50 to 75 °C, so it would probably just condense there. The model doesn't let it, so any growth there may be false. Whether the film grows up to 400 °C in rev-vdW-DF2 is reversed if a metal atom can join or leave the film with one halogen, as at a kink. In rev-vdW-DF2 at 150 to 200 °C a dose converts or removes nearly all of the main solid in the one layer within reach, so with a deeper reach it might go on.", "rev-vdW-DF2": 373.0, "r²SCAN+rVV10": 723.0, "optB88-vdW": 373.0}]}, {"quantity": "the width of the film's window of self-limited growth up to 400 °C, in K (25 for each temperature in it)", "methods_and_checks": ["Our own mean-field simulations of thermal ALD on one face of the film, every 25 °C from 50 to 650 °C, with rate constants from plane-wave DFT: rev-vdW-DF2's structures and vibrations, and each functional's single points. Doses are 10 Pa of the precursor for 2 s and 100 Pa of each co-reactant for 10 s. optB88-vdW is close kin to rev-vdW-DF2, and RPBE has no dispersion, which can give a molecule a false barrier to landing. The model has only the film's own surface and buries free carbon only where a quantity says so, so it can miss the decomposition that ends a real window. It assumes that by-products never return, so that an uphill cycle can run, that a dose of Si or B limits itself, and that just one layer of a compound film can react in a cycle, and mixes freely. It also assumes that H and a co-reactant's own species don't crowd the precursor's, though in DFT's layers they do. Many windows rest on that, so a note gives rev-vdW-DF2's value with shared crowding where it differs. Each cycle has its own list of steps, whose choice can change a carbon-bearing precursor's growth hundreds of times, and decide whether there is any. A full layer can jam, since a step's products need their whole size in it, which can give a false lack of growth. Growth can be very sensitive to those sizes: making one residue 7% smaller cut one cycle's a hundredfold, and giving fragments that differ only in H their own sizes, in place of one, moved some onsets by over 200 K, in several functionals alike. Growth counts as the film's where it's near its composition, the precursor doesn't go on depositing with its residues, and no one foreign solid stays favoured, with over one atom a nm² of its foreign elements on the face, through all the doses (in unlimited growth, the precursor's) of the last cycle, or of most of the last ones where they swing. One usually is after some dose, so a real film may be impure. Growth doesn't count as self-limited where a longer dose of the precursor, or of a co-reactant with Al or Zn, was found to raise the deposit steeply, to several layers. All four functionals put every checked deposition from a halide, a carbonyl or RuO4 too far uphill, by about half of its enthalpy's mean size, so a lack of growth, or etching, may be false even where they agree. This model missed our pass mark against published processes (70% of each outcome right, and temperatures within 50 K, better than guessing their median and 75% in order). So did an earlier version, whose cases guided its changes. It ran at its own doses, on flat faces, and is fitted to no case, but wasn't built blind to any. Growth counted, self-limited or not, at any temperature that the paper tried, unless one foreign solid stayed favoured. The figures are rev-vdW-DF2's. Its new cases are too few for a pass. Of 6 processes that grew the metal, it grew it in 3, but all of those are just old cases with one more dose. In 6 that grew an oxide or a nitride, it grew no metal, but nothing else either. For 7 precursors, its temperatures of decomposition were a mean 219 K from the published ones (42% of the absolute temperature; +162 K with its sign), or 120 K (23%; +40 K) if their carbon can become graphite, against 85 K for guessing their median. Many of the published ones are only upper bounds, and one is disputed. On the old cases, which are no test of the changes, it grew the metal in 19 of the 24 that did (RPBE in 4, and rev-vdW-DF2 in 2 if every adsorbate crowds every other), and wrongly in 3 of the 11 that didn't. It was off by 78 K (16%; +58 K) in 18 lowest reported temperatures of growth, against 47 K for guessing, and by 267 K (50%; +255 K) in 8 of decomposition, or 126 K (24%; +37 K) with graphite, against 86 K. Temperatures outside 50 to 650 °C count as those ends, and without graphite 9 of the 15 precursors didn't decompose below 650 °C. Most of the processes that grew the metal burn the ligands of Ru, Rh or Ir, and none confirms the model's growth from a chloride, or of a silicide or an aluminide. The model also missed our pass mark on published processes for Co, Cu, Ni, Pt, W and four nitrides, with no silicide or aluminide among them. They were listed beforehand, but the model was then changed after runs on closely related cycles, and a few weren't calculated. In rev-vdW-DF2 it grew the metal in 13 of 15 that did (7 if every adsorbate crowds every other, and 4 in RPBE), though two of those were only a Cu precursor's own decomposition. The count stayed at 13 until more of nitrogen's steps were added, which made it 14, but that came after these results had been seen, so the gain is no test. It grew the metal in just 2 of 12 more that had been set aside as poorer tests. It grew a conducting nitride in 2 of 10 that did, and only from 450 °C. Of 28 that gave an oxide, another nitride or nothing, it wrongly grew the conductor in 11 (4 with that crowding), and nothing in 14. With O₂ or O₃ as the only co-reactant, all 12 processes of Co, Cu, Ni and W really gave oxides, but it gave the metal in 7. It was off by a mean 122 K (23% of the absolute temperature; +89 K with its sign) in 11 lowest reported temperatures of growth, most of all on the nitrides, against 79 K for guessing their median. In 11 temperatures of decomposition, many only bounds and none on Cu or Ni, it was off by 264 K (51%; +264 K), or 135 K (26%; +84 K) with graphite, against 66 K. Those figures count as 650 °C the 2 that didn't grow below that, and the 7 that didn't decompose (1 with graphite)."], "members": [{"member": "Si2Cl6 and then H2", "note": "Any metal from the precursor by itself grows at this compound face's rates, though it would soon cover the face, so such growth may be false. MoI3 leaves as fast as its vapour pressure in the model allows at 425 to 450 °C in r²SCAN+rVV10. That rate is an upper bound, and the pressure can be several powers of ten off, so any etching, onset or end of growth there is unsure. In rev-vdW-DF2 MoI4's dose is over 10,000 times its vapour pressure at 50 to 75 °C, so it would probably just condense there. The model doesn't let it, so any growth there may be false. In rev-vdW-DF2 at 225 °C a dose converts or removes nearly all of the main solid in the one layer within reach, so with a deeper reach it might go on.", "rev-vdW-DF2": 0.0, "optB88-vdW": 0.0, "RPBE": 0.0}, {"member": "Si2H6", "note": "Any metal from the precursor by itself grows at this compound face's rates, though it would soon cover the face, so such growth may be false. MoI3 leaves as fast as its vapour pressure in the model allows at 425 to 450 °C in r²SCAN+rVV10. That rate is an upper bound, and the pressure can be several powers of ten off, so any etching, onset or end of growth there is unsure. In rev-vdW-DF2 MoI4's dose is over 10,000 times its vapour pressure at 50 to 75 °C, so it would probably just condense there. The model doesn't let it, so any growth there may be false. In rev-vdW-DF2 at 150 to 275 °C a dose converts or removes nearly all of the main solid in the one layer within reach, so with a deeper reach it might go on.", "rev-vdW-DF2": 0.0, "r²SCAN+rVV10": 0.0, "optB88-vdW": 0.0, "RPBE": 0.0}, {"member": "Si3H8", "note": "Any metal from the precursor by itself grows at this compound face's rates, though it would soon cover the face, so such growth may be false. MoI3 leaves as fast as its vapour pressure in the model allows at 425 to 450 °C in r²SCAN+rVV10. That rate is an upper bound, and the pressure can be several powers of ten off, so any etching, onset or end of growth there is unsure. In rev-vdW-DF2 MoI4's dose is over 10,000 times its vapour pressure at 50 to 75 °C, so it would probably just condense there. The model doesn't let it, so any growth there may be false. In rev-vdW-DF2 at 150 to 275 °C a dose converts or removes nearly all of the main solid in the one layer within reach, so with a deeper reach it might go on.", "rev-vdW-DF2": 0.0, "r²SCAN+rVV10": 0.0, "optB88-vdW": 0.0, "RPBE": 0.0}, {"member": "SiCl4 and then H2", "note": "Any metal from the precursor by itself grows at this compound face's rates, though it would soon cover the face, so such growth may be false. MoI3 leaves as fast as its vapour pressure in the model allows at 425 to 450 °C in r²SCAN+rVV10. That rate is an upper bound, and the pressure can be several powers of ten off, so any etching, onset or end of growth there is unsure. In rev-vdW-DF2 MoI4's dose is over 10,000 times its vapour pressure at 50 to 75 °C, so it would probably just condense there. The model doesn't let it, so any growth there may be false.", "rev-vdW-DF2": 0.0, "r²SCAN+rVV10": 0.0, "optB88-vdW": 0.0, "RPBE": 0.0}, {"member": "SiH2Cl2", "note": "Any metal from the precursor by itself grows at this compound face's rates, though it would soon cover the face, so such growth may be false. MoI3 leaves as fast as its vapour pressure in the model allows at 425 to 450 °C in r²SCAN+rVV10. That rate is an upper bound, and the pressure can be several powers of ten off, so any etching, onset or end of growth there is unsure. In rev-vdW-DF2 MoI4's dose is over 10,000 times its vapour pressure at 50 to 75 °C, so it would probably just condense there. The model doesn't let it, so any growth there may be false. In rev-vdW-DF2 at 150 to 275 °C a dose converts or removes nearly all of the main solid in the one layer within reach, so with a deeper reach it might go on.", "rev-vdW-DF2": 0.0, "r²SCAN+rVV10": 0.0, "optB88-vdW": 0.0, "RPBE": 0.0}, {"member": "SiH2I2", "note": "Any metal from the precursor by itself grows at this compound face's rates, though it would soon cover the face, so such growth may be false. MoI3 leaves as fast as its vapour pressure in the model allows at 425 to 450 °C in r²SCAN+rVV10. That rate is an upper bound, and the pressure can be several powers of ten off, so any etching, onset or end of growth there is unsure. In rev-vdW-DF2 MoI4's dose is over 10,000 times its vapour pressure at 50 to 75 °C, so it would probably just condense there. The model doesn't let it, so any growth there may be false. In rev-vdW-DF2 at 150 to 275 °C a dose converts or removes nearly all of the main solid in the one layer within reach, so with a deeper reach it might go on.", "rev-vdW-DF2": 0.0, "r²SCAN+rVV10": 0.0, "optB88-vdW": 0.0, "RPBE": 0.0}, {"member": "SiH3CH3", "note": "Any metal from the precursor by itself grows at this compound face's rates, though it would soon cover the face, so such growth may be false. MoI3 leaves as fast as its vapour pressure in the model allows at 425 to 475 °C in r²SCAN+rVV10; 425 °C in optB88-vdW. That rate is an upper bound, and the pressure can be several powers of ten off, so any etching, onset or end of growth there is unsure. In rev-vdW-DF2 MoI4's dose is over 10,000 times its vapour pressure at 50 to 75 °C, so it would probably just condense there. The model doesn't let it, so any growth there may be false. At 75 °C in RPBE the cycles don't settle, but swing, and their mean is given. Such swings need the model's uniform layer, and may not be real.", "rev-vdW-DF2": 0.0, "r²SCAN+rVV10": 0.0, "optB88-vdW": 0.0, "RPBE": 0.0}, {"member": "SiH3Cl", "note": "Any metal from the precursor by itself grows at this compound face's rates, though it would soon cover the face, so such growth may be false. MoI3 leaves as fast as its vapour pressure in the model allows at 425 to 450 °C in r²SCAN+rVV10. That rate is an upper bound, and the pressure can be several powers of ten off, so any etching, onset or end of growth there is unsure. In rev-vdW-DF2 MoI4's dose is over 10,000 times its vapour pressure at 50 to 75 °C, so it would probably just condense there. The model doesn't let it, so any growth there may be false. In rev-vdW-DF2 at 150 to 275 °C a dose converts or removes nearly all of the main solid in the one layer within reach, so with a deeper reach it might go on.", "rev-vdW-DF2": 0.0, "r²SCAN+rVV10": 0.0, "optB88-vdW": 0.0, "RPBE": 0.0}, {"member": "SiH3N(CH3)2", "note": "Any metal from the precursor by itself grows at this compound face's rates, though it would soon cover the face, so such growth may be false. MoI3 leaves as fast as its vapour pressure in the model allows at 425 to 475 °C in r²SCAN+rVV10. That rate is an upper bound, and the pressure can be several powers of ten off, so any etching, onset or end of growth there is unsure. In rev-vdW-DF2 MoI4's dose is over 10,000 times its vapour pressure at 50 to 75 °C, so it would probably just condense there. The model doesn't let it, so any growth there may be false. At 75 °C in optB88-vdW; 75 °C in RPBE the cycles don't settle, but swing, and their mean is given. Such swings need the model's uniform layer, and may not be real. In rev-vdW-DF2 at 150 to 250 °C a dose converts or removes nearly all of the main solid in the one layer within reach, so with a deeper reach it might go on.", "rev-vdW-DF2": 0.0, "r²SCAN+rVV10": 0.0, "optB88-vdW": 0.0, "RPBE": 0.0}, {"member": "SiH4", "note": "Any metal from the precursor by itself grows at this compound face's rates, though it would soon cover the face, so such growth may be false. MoI3 leaves as fast as its vapour pressure in the model allows at 425 to 450 °C in r²SCAN+rVV10. That rate is an upper bound, and the pressure can be several powers of ten off, so any etching, onset or end of growth there is unsure. In rev-vdW-DF2 MoI4's dose is over 10,000 times its vapour pressure at 50 to 75 °C, so it would probably just condense there. The model doesn't let it, so any growth there may be false. In rev-vdW-DF2 at 150 to 275 °C a dose converts or removes nearly all of the main solid in the one layer within reach, so with a deeper reach it might go on.", "rev-vdW-DF2": 0.0, "r²SCAN+rVV10": 0.0, "optB88-vdW": 0.0, "RPBE": 0.0}, {"member": "SiH4 and then H2", "note": "Any metal from the precursor by itself grows at this compound face's rates, though it would soon cover the face, so such growth may be false. MoI3 leaves as fast as its vapour pressure in the model allows at 425 to 450 °C in r²SCAN+rVV10. That rate is an upper bound, and the pressure can be several powers of ten off, so any etching, onset or end of growth there is unsure. In rev-vdW-DF2 MoI4's dose is over 10,000 times its vapour pressure at 50 to 75 °C, so it would probably just condense there. The model doesn't let it, so any growth there may be false. In rev-vdW-DF2 at 150 to 275 °C a dose converts or removes nearly all of the main solid in the one layer within reach, so with a deeper reach it might go on.", "rev-vdW-DF2": 0.0, "r²SCAN+rVV10": 0.0, "optB88-vdW": 0.0, "RPBE": 0.0}, {"member": "SiHCl3 and then H2", "note": "With shared crowding, 0 K. At 125 °C rev-vdW-DF2 favours solid MoI2 after MoI4, by 0.08 eV an atom. The model keeps such atoms on top, for another dose to remove, so a real film may be less pure, or that solid. Any metal from the precursor by itself grows at this compound face's rates, though it would soon cover the face, so such growth may be false. MoI3 leaves as fast as its vapour pressure in the model allows at 425 to 450 °C in r²SCAN+rVV10. That rate is an upper bound, and the pressure can be several powers of ten off, so any etching, onset or end of growth there is unsure. In rev-vdW-DF2 MoI4's dose is over 10,000 times its vapour pressure at 50 to 75 °C, so it would probably just condense there. The model doesn't let it, so any growth there may be false. Whether the film grows up to 400 °C in rev-vdW-DF2 is reversed if a metal atom can join or leave the film with one halogen, as at a kink. In rev-vdW-DF2 at 150 to 200 °C a dose converts or removes nearly all of the main solid in the one layer within reach, so with a deeper reach it might go on.", "r²SCAN+rVV10": 0.0, "RPBE": 0.0}]}]}